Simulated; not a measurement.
{"series": "Thermal ALD from Ni(iPr-dad)2 and SiH3Cl", "what_changes": "the film or its face", "about": "These values are gathered from the members' own records, and the series may have further members that aren't given here. A pair of members is compared in the methods that have both. The methods disagree on it if two put it in opposite orders, each by more than any stated margin, and it's otherwise too close to tell if one is within that margin. Signs are counted likewise. A percentage is null where the mean size is within the margin. Agreement between methods doesn't show that they're right.", "quantities": [{"quantity": "the lowest temperature at which the precursor by itself goes on depositing its metal, or a carbide, nitride, oxide or phosphide of it, in K", "methods_and_checks": ["Our own mean-field simulations of thermal ALD on one face of the film, every 25 °C from 50 to 650 °C, with rate constants from plane-wave DFT: rev-vdW-DF2's structures and vibrations, and each functional's single points. Doses are 10 Pa of the precursor for 2 s and 100 Pa of each co-reactant for 10 s. optB88-vdW is close kin to rev-vdW-DF2, and RPBE has no dispersion, which can give a molecule a false barrier to landing. The model has only the film's own surface and buries free carbon only where a quantity says so, so it can miss the decomposition that ends a real window. It assumes that by-products never return, so that an uphill cycle can run, that a dose of Si or B limits itself, and that just one layer of a compound film can react in a cycle, and mixes freely. It also assumes that H and a co-reactant's own species don't crowd the precursor's, though in DFT's layers they do. Many windows rest on that, so a note gives rev-vdW-DF2's value with shared crowding where it differs. Each cycle has its own list of steps, whose choice can change a carbon-bearing precursor's growth hundreds of times, and decide whether there is any. A full layer can jam, since a step's products need their whole size in it, which can give a false lack of growth. Growth can be very sensitive to those sizes: making one residue 7% smaller cut one cycle's a hundredfold, and giving fragments that differ only in H their own sizes, in place of one, moved some onsets by over 200 K, in several functionals alike. Growth counts as the film's where it's near its composition, the precursor doesn't go on depositing with its residues, and no one foreign solid stays favoured, with over one atom a nm² of its foreign elements on the face, through all the doses (in unlimited growth, the precursor's) of the last cycle, or of most of the last ones where they swing. One usually is after some dose, so a real film may be impure. Growth doesn't count as self-limited where a longer dose of the precursor, or of a co-reactant with Al or Zn, was found to raise the deposit steeply, to several layers. All four functionals put every checked deposition from a halide, a carbonyl or RuO4 too far uphill, by about half of its enthalpy's mean size, so a lack of growth, or etching, may be false even where they agree. This model missed our pass mark against published processes (70% of each outcome right, and temperatures within 50 K, better than guessing their median and 75% in order). So did an earlier version, whose cases guided its changes. It ran at its own doses, on flat faces, and is fitted to no case, but wasn't built blind to any. Growth counted, self-limited or not, at any temperature that the paper tried, unless one foreign solid stayed favoured. The figures are rev-vdW-DF2's. Its new cases are too few for a pass. Of 6 processes that grew the metal, it grew it in 3, but all of those are just old cases with one more dose. In 6 that grew an oxide or a nitride, it grew no metal, but nothing else either. For 7 precursors, its temperatures of decomposition were a mean 219 K from the published ones (42% of the absolute temperature; +162 K with its sign), or 120 K (23%; +40 K) if their carbon can become graphite, against 85 K for guessing their median. Many of the published ones are only upper bounds, and one is disputed. On the old cases, which are no test of the changes, it grew the metal in 19 of the 24 that did (RPBE in 4, and rev-vdW-DF2 in 2 if every adsorbate crowds every other), and wrongly in 3 of the 11 that didn't. It was off by 78 K (16%; +58 K) in 18 lowest reported temperatures of growth, against 47 K for guessing, and by 267 K (50%; +255 K) in 8 of decomposition, or 126 K (24%; +37 K) with graphite, against 86 K. Temperatures outside 50 to 650 °C count as those ends, and without graphite 9 of the 15 precursors didn't decompose below 650 °C. Most of the processes that grew the metal burn the ligands of Ru, Rh or Ir, and none confirms the model's growth from a chloride, or of a silicide or an aluminide. The model also missed our pass mark on published processes for Co, Cu, Ni, Pt, W and four nitrides, with no silicide or aluminide among them. They were listed beforehand, but the model was then changed after runs on closely related cycles, and a few weren't calculated. In rev-vdW-DF2 it grew the metal in 13 of 15 that did (7 if every adsorbate crowds every other, and 4 in RPBE), though two of those were only a Cu precursor's own decomposition. The count stayed at 13 until more of nitrogen's steps were added, which made it 14, but that came after these results had been seen, so the gain is no test. It grew the metal in just 2 of 12 more that had been set aside as poorer tests. It grew a conducting nitride in 2 of 10 that did, and only from 450 °C. Of 28 that gave an oxide, another nitride or nothing, it wrongly grew the conductor in 11 (4 with that crowding), and nothing in 14. With O₂ or O₃ as the only co-reactant, all 12 processes of Co, Cu, Ni and W really gave oxides, but it gave the metal in 7. It was off by a mean 122 K (23% of the absolute temperature; +89 K with its sign) in 11 lowest reported temperatures of growth, most of all on the nitrides, against 79 K for guessing their median. In 11 temperatures of decomposition, many only bounds and none on Cu or Ni, it was off by 264 K (51%; +264 K), or 135 K (26%; +84 K) with graphite, against 66 K. Those figures count as 650 °C the 2 that didn't grow below that, and the 7 that didn't decompose (1 with graphite)."], "members": [{"member": "NiSi(010)", "note": "With shared crowding, none. Any metal from the precursor by itself grows at this compound face's rates, though it would soon cover the face, so such growth may be false. The precursor's carbon has no sink in the model's main runs, so any that stays shuts the face, and limits the growth by assumption. A lack of deposition by the precursor alone, or a window's upper end, is therefore no sign that it's stable. In the other limit, if its carbon can also become graphite with no barrier, which may be too easy, the precursor alone first goes on depositing at 625 °C in rev-vdW-DF2. Only bare C atoms and chains become graphite, so any other fragments can jam the face, and delay that by over 100 K. Near or below the simulated amounts of N*, DFT's layers rebuild the face or react, so their saturation is unsure, and a real face may go on reacting.", "rev-vdW-DF2": 748.0, "r²SCAN+rVV10": 823.0, "optB88-vdW": 873.0}, {"member": "NiSi(111)", "note": "No temperature can be given in r²SCAN+rVV10 and RPBE. With shared crowding, 673 K. Any metal from the precursor by itself grows at this compound face's rates, though it would soon cover the face, so such growth may be false. The precursor's carbon has no sink in the model's main runs, so any that stays shuts the face, and limits the growth by assumption. A lack of deposition by the precursor alone, or a window's upper end, is therefore no sign that it's stable. In the other limit, if its carbon can also become graphite with no barrier, which may be too easy, the precursor alone first goes on depositing at 375 °C in rev-vdW-DF2. Only bare C atoms and chains become graphite, so any other fragments can jam the face, and delay that by over 100 K.", "rev-vdW-DF2": 873.0, "optB88-vdW": 873.0}, {"member": "NiSi₂(111)", "note": "No temperature can be given in RPBE. With shared crowding, 723 K. Any metal from the precursor by itself grows at this compound face's rates, though it would soon cover the face, so such growth may be false. The precursor's carbon has no sink in the model's main runs, so any that stays shuts the face, and limits the growth by assumption. A lack of deposition by the precursor alone, or a window's upper end, is therefore no sign that it's stable. In the other limit, if its carbon can also become graphite with no barrier, which may be too easy, the precursor alone first goes on depositing at 400 °C in rev-vdW-DF2. Only bare C atoms and chains become graphite, so any other fragments can jam the face, and delay that by over 100 K.", "rev-vdW-DF2": 673.0, "r²SCAN+rVV10": 698.0, "optB88-vdW": 673.0}, {"member": "δ-Ni₂Si(100)", "note": "No temperature can be given in RPBE. With shared crowding, 523 K. Any metal from the precursor by itself grows at this compound face's rates, though it would soon cover the face, so such growth may be false. At 250 to 275 °C in optB88-vdW the deposit rises in step with the precursor's dose, though the precursor alone deposits almost nothing. That run has only the shared steps, and may crowd the precursor's own O, N or Si differently, so either result may be false. The precursor's carbon has no sink in the model's main runs, so any that stays shuts the face, and limits the growth by assumption. A lack of deposition by the precursor alone, or a window's upper end, is therefore no sign that it's stable. In the other limit, if its carbon can also become graphite with no barrier, which may be too easy, the precursor alone first goes on depositing at 225 °C in rev-vdW-DF2. Only bare C atoms and chains become graphite, so any other fragments can jam the face, and delay that by over 100 K.", "rev-vdW-DF2": 498.0, "r²SCAN+rVV10": 548.0}]}, {"quantity": "the lowest temperature at which one dose of the precursor by itself leaves a C atom a nm² in broken ligands, in K", "methods_and_checks": ["Our own mean-field simulations of thermal ALD on one face of the film, every 25 °C from 50 to 650 °C, with rate constants from plane-wave DFT: rev-vdW-DF2's structures and vibrations, and each functional's single points. Doses are 10 Pa of the precursor for 2 s and 100 Pa of each co-reactant for 10 s. optB88-vdW is close kin to rev-vdW-DF2, and RPBE has no dispersion, which can give a molecule a false barrier to landing. The model has only the film's own surface and buries free carbon only where a quantity says so, so it can miss the decomposition that ends a real window. It assumes that by-products never return, so that an uphill cycle can run, that a dose of Si or B limits itself, and that just one layer of a compound film can react in a cycle, and mixes freely. It also assumes that H and a co-reactant's own species don't crowd the precursor's, though in DFT's layers they do. Many windows rest on that, so a note gives rev-vdW-DF2's value with shared crowding where it differs. Each cycle has its own list of steps, whose choice can change a carbon-bearing precursor's growth hundreds of times, and decide whether there is any. A full layer can jam, since a step's products need their whole size in it, which can give a false lack of growth. Growth can be very sensitive to those sizes: making one residue 7% smaller cut one cycle's a hundredfold, and giving fragments that differ only in H their own sizes, in place of one, moved some onsets by over 200 K, in several functionals alike. Growth counts as the film's where it's near its composition, the precursor doesn't go on depositing with its residues, and no one foreign solid stays favoured, with over one atom a nm² of its foreign elements on the face, through all the doses (in unlimited growth, the precursor's) of the last cycle, or of most of the last ones where they swing. One usually is after some dose, so a real film may be impure. Growth doesn't count as self-limited where a longer dose of the precursor, or of a co-reactant with Al or Zn, was found to raise the deposit steeply, to several layers. All four functionals put every checked deposition from a halide, a carbonyl or RuO4 too far uphill, by about half of its enthalpy's mean size, so a lack of growth, or etching, may be false even where they agree. This model missed our pass mark against published processes (70% of each outcome right, and temperatures within 50 K, better than guessing their median and 75% in order). So did an earlier version, whose cases guided its changes. It ran at its own doses, on flat faces, and is fitted to no case, but wasn't built blind to any. Growth counted, self-limited or not, at any temperature that the paper tried, unless one foreign solid stayed favoured. The figures are rev-vdW-DF2's. Its new cases are too few for a pass. Of 6 processes that grew the metal, it grew it in 3, but all of those are just old cases with one more dose. In 6 that grew an oxide or a nitride, it grew no metal, but nothing else either. For 7 precursors, its temperatures of decomposition were a mean 219 K from the published ones (42% of the absolute temperature; +162 K with its sign), or 120 K (23%; +40 K) if their carbon can become graphite, against 85 K for guessing their median. Many of the published ones are only upper bounds, and one is disputed. On the old cases, which are no test of the changes, it grew the metal in 19 of the 24 that did (RPBE in 4, and rev-vdW-DF2 in 2 if every adsorbate crowds every other), and wrongly in 3 of the 11 that didn't. It was off by 78 K (16%; +58 K) in 18 lowest reported temperatures of growth, against 47 K for guessing, and by 267 K (50%; +255 K) in 8 of decomposition, or 126 K (24%; +37 K) with graphite, against 86 K. Temperatures outside 50 to 650 °C count as those ends, and without graphite 9 of the 15 precursors didn't decompose below 650 °C. Most of the processes that grew the metal burn the ligands of Ru, Rh or Ir, and none confirms the model's growth from a chloride, or of a silicide or an aluminide. The model also missed our pass mark on published processes for Co, Cu, Ni, Pt, W and four nitrides, with no silicide or aluminide among them. They were listed beforehand, but the model was then changed after runs on closely related cycles, and a few weren't calculated. In rev-vdW-DF2 it grew the metal in 13 of 15 that did (7 if every adsorbate crowds every other, and 4 in RPBE), though two of those were only a Cu precursor's own decomposition. The count stayed at 13 until more of nitrogen's steps were added, which made it 14, but that came after these results had been seen, so the gain is no test. It grew the metal in just 2 of 12 more that had been set aside as poorer tests. It grew a conducting nitride in 2 of 10 that did, and only from 450 °C. Of 28 that gave an oxide, another nitride or nothing, it wrongly grew the conductor in 11 (4 with that crowding), and nothing in 14. With O₂ or O₃ as the only co-reactant, all 12 processes of Co, Cu, Ni and W really gave oxides, but it gave the metal in 7. It was off by a mean 122 K (23% of the absolute temperature; +89 K with its sign) in 11 lowest reported temperatures of growth, most of all on the nitrides, against 79 K for guessing their median. In 11 temperatures of decomposition, many only bounds and none on Cu or Ni, it was off by 264 K (51%; +264 K), or 135 K (26%; +84 K) with graphite, against 66 K. Those figures count as 650 °C the 2 that didn't grow below that, and the 7 that didn't decompose (1 with graphite)."], "members": [{"member": "NiSi(010)", "note": "Perhaps lower in rev-vdW-DF2, r²SCAN+rVV10, optB88-vdW and RPBE. Any metal from the precursor by itself grows at this compound face's rates, though it would soon cover the face, so such growth may be false. The precursor's carbon has no sink in the model's main runs, so any that stays shuts the face, and limits the growth by assumption. A lack of deposition by the precursor alone, or a window's upper end, is therefore no sign that it's stable. In the other limit, if its carbon can also become graphite with no barrier, which may be too easy, the precursor alone first goes on depositing at 625 °C in rev-vdW-DF2. Only bare C atoms and chains become graphite, so any other fragments can jam the face, and delay that by over 100 K. Near or below the simulated amounts of N*, DFT's layers rebuild the face or react, so their saturation is unsure, and a real face may go on reacting."}, {"member": "NiSi(111)", "note": "None up to 923 K in RPBE. Perhaps lower in rev-vdW-DF2, r²SCAN+rVV10 and optB88-vdW. Any metal from the precursor by itself grows at this compound face's rates, though it would soon cover the face, so such growth may be false. The precursor's carbon has no sink in the model's main runs, so any that stays shuts the face, and limits the growth by assumption. A lack of deposition by the precursor alone, or a window's upper end, is therefore no sign that it's stable. In the other limit, if its carbon can also become graphite with no barrier, which may be too easy, the precursor alone first goes on depositing at 375 °C in rev-vdW-DF2. Only bare C atoms and chains become graphite, so any other fragments can jam the face, and delay that by over 100 K."}, {"member": "NiSi₂(111)", "note": "None up to 923 K in RPBE. With shared crowding, 448 K. Any metal from the precursor by itself grows at this compound face's rates, though it would soon cover the face, so such growth may be false. The precursor's carbon has no sink in the model's main runs, so any that stays shuts the face, and limits the growth by assumption. A lack of deposition by the precursor alone, or a window's upper end, is therefore no sign that it's stable. In the other limit, if its carbon can also become graphite with no barrier, which may be too easy, the precursor alone first goes on depositing at 400 °C in rev-vdW-DF2. Only bare C atoms and chains become graphite, so any other fragments can jam the face, and delay that by over 100 K.", "rev-vdW-DF2": 373.0, "r²SCAN+rVV10": 373.0, "optB88-vdW": 398.0}, {"member": "δ-Ni₂Si(100)", "note": "None up to 923 K in RPBE. Perhaps lower in rev-vdW-DF2. Any metal from the precursor by itself grows at this compound face's rates, though it would soon cover the face, so such growth may be false. At 250 to 275 °C in optB88-vdW the deposit rises in step with the precursor's dose, though the precursor alone deposits almost nothing. That run has only the shared steps, and may crowd the precursor's own O, N or Si differently, so either result may be false. The precursor's carbon has no sink in the model's main runs, so any that stays shuts the face, and limits the growth by assumption. A lack of deposition by the precursor alone, or a window's upper end, is therefore no sign that it's stable. In the other limit, if its carbon can also become graphite with no barrier, which may be too easy, the precursor alone first goes on depositing at 225 °C in rev-vdW-DF2. Only bare C atoms and chains become graphite, so any other fragments can jam the face, and delay that by over 100 K.", "r²SCAN+rVV10": 348.0, "optB88-vdW": 348.0}]}, {"quantity": "the lowest temperature at which the precursor by itself goes on depositing if its carbon can also become graphite with no barrier, in K", "methods_and_checks": ["Our own mean-field simulations of thermal ALD on one face of the film, every 25 °C from 50 to 650 °C, with rate constants from plane-wave DFT: rev-vdW-DF2's structures and vibrations, and each functional's single points. Doses are 10 Pa of the precursor for 2 s and 100 Pa of each co-reactant for 10 s. optB88-vdW is close kin to rev-vdW-DF2, and RPBE has no dispersion, which can give a molecule a false barrier to landing. The model has only the film's own surface and buries free carbon only where a quantity says so, so it can miss the decomposition that ends a real window. It assumes that by-products never return, so that an uphill cycle can run, that a dose of Si or B limits itself, and that just one layer of a compound film can react in a cycle, and mixes freely. It also assumes that H and a co-reactant's own species don't crowd the precursor's, though in DFT's layers they do. Many windows rest on that, so a note gives rev-vdW-DF2's value with shared crowding where it differs. Each cycle has its own list of steps, whose choice can change a carbon-bearing precursor's growth hundreds of times, and decide whether there is any. A full layer can jam, since a step's products need their whole size in it, which can give a false lack of growth. Growth can be very sensitive to those sizes: making one residue 7% smaller cut one cycle's a hundredfold, and giving fragments that differ only in H their own sizes, in place of one, moved some onsets by over 200 K, in several functionals alike. Growth counts as the film's where it's near its composition, the precursor doesn't go on depositing with its residues, and no one foreign solid stays favoured, with over one atom a nm² of its foreign elements on the face, through all the doses (in unlimited growth, the precursor's) of the last cycle, or of most of the last ones where they swing. One usually is after some dose, so a real film may be impure. Growth doesn't count as self-limited where a longer dose of the precursor, or of a co-reactant with Al or Zn, was found to raise the deposit steeply, to several layers. All four functionals put every checked deposition from a halide, a carbonyl or RuO4 too far uphill, by about half of its enthalpy's mean size, so a lack of growth, or etching, may be false even where they agree. This model missed our pass mark against published processes (70% of each outcome right, and temperatures within 50 K, better than guessing their median and 75% in order). So did an earlier version, whose cases guided its changes. It ran at its own doses, on flat faces, and is fitted to no case, but wasn't built blind to any. Growth counted, self-limited or not, at any temperature that the paper tried, unless one foreign solid stayed favoured. The figures are rev-vdW-DF2's. Its new cases are too few for a pass. Of 6 processes that grew the metal, it grew it in 3, but all of those are just old cases with one more dose. In 6 that grew an oxide or a nitride, it grew no metal, but nothing else either. For 7 precursors, its temperatures of decomposition were a mean 219 K from the published ones (42% of the absolute temperature; +162 K with its sign), or 120 K (23%; +40 K) if their carbon can become graphite, against 85 K for guessing their median. Many of the published ones are only upper bounds, and one is disputed. On the old cases, which are no test of the changes, it grew the metal in 19 of the 24 that did (RPBE in 4, and rev-vdW-DF2 in 2 if every adsorbate crowds every other), and wrongly in 3 of the 11 that didn't. It was off by 78 K (16%; +58 K) in 18 lowest reported temperatures of growth, against 47 K for guessing, and by 267 K (50%; +255 K) in 8 of decomposition, or 126 K (24%; +37 K) with graphite, against 86 K. Temperatures outside 50 to 650 °C count as those ends, and without graphite 9 of the 15 precursors didn't decompose below 650 °C. Most of the processes that grew the metal burn the ligands of Ru, Rh or Ir, and none confirms the model's growth from a chloride, or of a silicide or an aluminide. The model also missed our pass mark on published processes for Co, Cu, Ni, Pt, W and four nitrides, with no silicide or aluminide among them. They were listed beforehand, but the model was then changed after runs on closely related cycles, and a few weren't calculated. In rev-vdW-DF2 it grew the metal in 13 of 15 that did (7 if every adsorbate crowds every other, and 4 in RPBE), though two of those were only a Cu precursor's own decomposition. The count stayed at 13 until more of nitrogen's steps were added, which made it 14, but that came after these results had been seen, so the gain is no test. It grew the metal in just 2 of 12 more that had been set aside as poorer tests. It grew a conducting nitride in 2 of 10 that did, and only from 450 °C. Of 28 that gave an oxide, another nitride or nothing, it wrongly grew the conductor in 11 (4 with that crowding), and nothing in 14. With O₂ or O₃ as the only co-reactant, all 12 processes of Co, Cu, Ni and W really gave oxides, but it gave the metal in 7. It was off by a mean 122 K (23% of the absolute temperature; +89 K with its sign) in 11 lowest reported temperatures of growth, most of all on the nitrides, against 79 K for guessing their median. In 11 temperatures of decomposition, many only bounds and none on Cu or Ni, it was off by 264 K (51%; +264 K), or 135 K (26%; +84 K) with graphite, against 66 K. Those figures count as 650 °C the 2 that didn't grow below that, and the 7 that didn't decompose (1 with graphite)."], "members": [{"member": "NiSi(010)", "note": "No temperature can be given in r²SCAN+rVV10 and optB88-vdW. With shared crowding, none. Any metal from the precursor by itself grows at this compound face's rates, though it would soon cover the face, so such growth may be false. The precursor's carbon has no sink in the model's main runs, so any that stays shuts the face, and limits the growth by assumption. A lack of deposition by the precursor alone, or a window's upper end, is therefore no sign that it's stable. In the other limit, if its carbon can also become graphite with no barrier, which may be too easy, the precursor alone first goes on depositing at 625 °C in rev-vdW-DF2. Only bare C atoms and chains become graphite, so any other fragments can jam the face, and delay that by over 100 K. Near or below the simulated amounts of N*, DFT's layers rebuild the face or react, so their saturation is unsure, and a real face may go on reacting.", "rev-vdW-DF2": 898.0}, {"member": "NiSi(111)", "note": "No temperature can be given in RPBE. With shared crowding, none. Any metal from the precursor by itself grows at this compound face's rates, though it would soon cover the face, so such growth may be false. The precursor's carbon has no sink in the model's main runs, so any that stays shuts the face, and limits the growth by assumption. A lack of deposition by the precursor alone, or a window's upper end, is therefore no sign that it's stable. In the other limit, if its carbon can also become graphite with no barrier, which may be too easy, the precursor alone first goes on depositing at 375 °C in rev-vdW-DF2. Only bare C atoms and chains become graphite, so any other fragments can jam the face, and delay that by over 100 K.", "rev-vdW-DF2": 648.0, "r²SCAN+rVV10": 698.0, "optB88-vdW": 673.0}, {"member": "NiSi₂(111)", "note": "No temperature can be given in RPBE. With shared crowding, none. Any metal from the precursor by itself grows at this compound face's rates, though it would soon cover the face, so such growth may be false. The precursor's carbon has no sink in the model's main runs, so any that stays shuts the face, and limits the growth by assumption. A lack of deposition by the precursor alone, or a window's upper end, is therefore no sign that it's stable. In the other limit, if its carbon can also become graphite with no barrier, which may be too easy, the precursor alone first goes on depositing at 400 °C in rev-vdW-DF2. Only bare C atoms and chains become graphite, so any other fragments can jam the face, and delay that by over 100 K.", "rev-vdW-DF2": 673.0, "r²SCAN+rVV10": 698.0, "optB88-vdW": 648.0}, {"member": "δ-Ni₂Si(100)", "note": "No temperature can be given in RPBE. Any metal from the precursor by itself grows at this compound face's rates, though it would soon cover the face, so such growth may be false. At 250 to 275 °C in optB88-vdW the deposit rises in step with the precursor's dose, though the precursor alone deposits almost nothing. That run has only the shared steps, and may crowd the precursor's own O, N or Si differently, so either result may be false. The precursor's carbon has no sink in the model's main runs, so any that stays shuts the face, and limits the growth by assumption. A lack of deposition by the precursor alone, or a window's upper end, is therefore no sign that it's stable. In the other limit, if its carbon can also become graphite with no barrier, which may be too easy, the precursor alone first goes on depositing at 225 °C in rev-vdW-DF2. Only bare C atoms and chains become graphite, so any other fragments can jam the face, and delay that by over 100 K.", "rev-vdW-DF2": 498.0, "r²SCAN+rVV10": 523.0}]}, {"quantity": "the width of the film's window of self-limited growth up to 400 °C, in K (25 for each temperature in it)", "methods_and_checks": ["Our own mean-field simulations of thermal ALD on one face of the film, every 25 °C from 50 to 650 °C, with rate constants from plane-wave DFT: rev-vdW-DF2's structures and vibrations, and each functional's single points. Doses are 10 Pa of the precursor for 2 s and 100 Pa of each co-reactant for 10 s. optB88-vdW is close kin to rev-vdW-DF2, and RPBE has no dispersion, which can give a molecule a false barrier to landing. The model has only the film's own surface and buries free carbon only where a quantity says so, so it can miss the decomposition that ends a real window. It assumes that by-products never return, so that an uphill cycle can run, that a dose of Si or B limits itself, and that just one layer of a compound film can react in a cycle, and mixes freely. It also assumes that H and a co-reactant's own species don't crowd the precursor's, though in DFT's layers they do. Many windows rest on that, so a note gives rev-vdW-DF2's value with shared crowding where it differs. Each cycle has its own list of steps, whose choice can change a carbon-bearing precursor's growth hundreds of times, and decide whether there is any. A full layer can jam, since a step's products need their whole size in it, which can give a false lack of growth. Growth can be very sensitive to those sizes: making one residue 7% smaller cut one cycle's a hundredfold, and giving fragments that differ only in H their own sizes, in place of one, moved some onsets by over 200 K, in several functionals alike. Growth counts as the film's where it's near its composition, the precursor doesn't go on depositing with its residues, and no one foreign solid stays favoured, with over one atom a nm² of its foreign elements on the face, through all the doses (in unlimited growth, the precursor's) of the last cycle, or of most of the last ones where they swing. One usually is after some dose, so a real film may be impure. Growth doesn't count as self-limited where a longer dose of the precursor, or of a co-reactant with Al or Zn, was found to raise the deposit steeply, to several layers. All four functionals put every checked deposition from a halide, a carbonyl or RuO4 too far uphill, by about half of its enthalpy's mean size, so a lack of growth, or etching, may be false even where they agree. This model missed our pass mark against published processes (70% of each outcome right, and temperatures within 50 K, better than guessing their median and 75% in order). So did an earlier version, whose cases guided its changes. It ran at its own doses, on flat faces, and is fitted to no case, but wasn't built blind to any. Growth counted, self-limited or not, at any temperature that the paper tried, unless one foreign solid stayed favoured. The figures are rev-vdW-DF2's. Its new cases are too few for a pass. Of 6 processes that grew the metal, it grew it in 3, but all of those are just old cases with one more dose. In 6 that grew an oxide or a nitride, it grew no metal, but nothing else either. For 7 precursors, its temperatures of decomposition were a mean 219 K from the published ones (42% of the absolute temperature; +162 K with its sign), or 120 K (23%; +40 K) if their carbon can become graphite, against 85 K for guessing their median. Many of the published ones are only upper bounds, and one is disputed. On the old cases, which are no test of the changes, it grew the metal in 19 of the 24 that did (RPBE in 4, and rev-vdW-DF2 in 2 if every adsorbate crowds every other), and wrongly in 3 of the 11 that didn't. It was off by 78 K (16%; +58 K) in 18 lowest reported temperatures of growth, against 47 K for guessing, and by 267 K (50%; +255 K) in 8 of decomposition, or 126 K (24%; +37 K) with graphite, against 86 K. Temperatures outside 50 to 650 °C count as those ends, and without graphite 9 of the 15 precursors didn't decompose below 650 °C. Most of the processes that grew the metal burn the ligands of Ru, Rh or Ir, and none confirms the model's growth from a chloride, or of a silicide or an aluminide. The model also missed our pass mark on published processes for Co, Cu, Ni, Pt, W and four nitrides, with no silicide or aluminide among them. They were listed beforehand, but the model was then changed after runs on closely related cycles, and a few weren't calculated. In rev-vdW-DF2 it grew the metal in 13 of 15 that did (7 if every adsorbate crowds every other, and 4 in RPBE), though two of those were only a Cu precursor's own decomposition. The count stayed at 13 until more of nitrogen's steps were added, which made it 14, but that came after these results had been seen, so the gain is no test. It grew the metal in just 2 of 12 more that had been set aside as poorer tests. It grew a conducting nitride in 2 of 10 that did, and only from 450 °C. Of 28 that gave an oxide, another nitride or nothing, it wrongly grew the conductor in 11 (4 with that crowding), and nothing in 14. With O₂ or O₃ as the only co-reactant, all 12 processes of Co, Cu, Ni and W really gave oxides, but it gave the metal in 7. It was off by a mean 122 K (23% of the absolute temperature; +89 K with its sign) in 11 lowest reported temperatures of growth, most of all on the nitrides, against 79 K for guessing their median. In 11 temperatures of decomposition, many only bounds and none on Cu or Ni, it was off by 264 K (51%; +264 K), or 135 K (26%; +84 K) with graphite, against 66 K. Those figures count as 650 °C the 2 that didn't grow below that, and the 7 that didn't decompose (1 with graphite)."], "members": [{"member": "NiSi(010)", "note": "Any metal from the precursor by itself grows at this compound face's rates, though it would soon cover the face, so such growth may be false. The precursor's carbon has no sink in the model's main runs, so any that stays shuts the face, and limits the growth by assumption. A lack of deposition by the precursor alone, or a window's upper end, is therefore no sign that it's stable. In the other limit, if its carbon can also become graphite with no barrier, which may be too easy, the precursor alone first goes on depositing at 625 °C in rev-vdW-DF2. Only bare C atoms and chains become graphite, so any other fragments can jam the face, and delay that by over 100 K. Growth counts as self-limited at 225 to 250 °C in RPBE, though it's unlimited at a lower temperature. Only thresholds tell the two apart, so it may still rise in step with the dose. Near or below the simulated amounts of N*, DFT's layers rebuild the face or react, so their saturation is unsure, and a real face may go on reacting.", "rev-vdW-DF2": 0.0, "r²SCAN+rVV10": 0.0, "optB88-vdW": 0.0, "RPBE": 0.0}, {"member": "NiSi(111)", "note": "Any metal from the precursor by itself grows at this compound face's rates, though it would soon cover the face, so such growth may be false. The precursor's carbon has no sink in the model's main runs, so any that stays shuts the face, and limits the growth by assumption. A lack of deposition by the precursor alone, or a window's upper end, is therefore no sign that it's stable. In the other limit, if its carbon can also become graphite with no barrier, which may be too easy, the precursor alone first goes on depositing at 375 °C in rev-vdW-DF2. Only bare C atoms and chains become graphite, so any other fragments can jam the face, and delay that by over 100 K. ", "rev-vdW-DF2": 0.0, "r²SCAN+rVV10": 0.0, "optB88-vdW": 0.0, "RPBE": 0.0}, {"member": "NiSi₂(111)", "note": "Any metal from the precursor by itself grows at this compound face's rates, though it would soon cover the face, so such growth may be false. The precursor's carbon has no sink in the model's main runs, so any that stays shuts the face, and limits the growth by assumption. A lack of deposition by the precursor alone, or a window's upper end, is therefore no sign that it's stable. In the other limit, if its carbon can also become graphite with no barrier, which may be too easy, the precursor alone first goes on depositing at 400 °C in rev-vdW-DF2. Only bare C atoms and chains become graphite, so any other fragments can jam the face, and delay that by over 100 K. ", "rev-vdW-DF2": 0.0, "r²SCAN+rVV10": 0.0, "optB88-vdW": 0.0, "RPBE": 0.0}, {"member": "δ-Ni₂Si(100)", "note": "Any metal from the precursor by itself grows at this compound face's rates, though it would soon cover the face, so such growth may be false. At 250 to 275 °C in optB88-vdW the deposit rises in step with the precursor's dose, though the precursor alone deposits almost nothing. That run has only the shared steps, and may crowd the precursor's own O, N or Si differently, so either result may be false. The precursor's carbon has no sink in the model's main runs, so any that stays shuts the face, and limits the growth by assumption. A lack of deposition by the precursor alone, or a window's upper end, is therefore no sign that it's stable. In the other limit, if its carbon can also become graphite with no barrier, which may be too easy, the precursor alone first goes on depositing at 225 °C in rev-vdW-DF2. Only bare C atoms and chains become graphite, so any other fragments can jam the face, and delay that by over 100 K. Growth counts as self-limited at 525 to 650 °C in r²SCAN+rVV10; 225 °C in optB88-vdW, though it's unlimited at a lower temperature. Only thresholds tell the two apart, so it may still rise in step with the dose. Near or below the simulated amounts of Si* and SiCl*, DFT's layers rebuild the face or react, so their saturation is unsure, and a real face may go on reacting.", "rev-vdW-DF2": 0.0, "r²SCAN+rVV10": 0.0, "optB88-vdW": 0.0, "RPBE": 0.0}], "agreement": {"margin": 25.0, "all methods but RPBE": {"on_each_member's_sign": {"agree": 0, "disagree": 0, "too_close_to_tell": 4}, "on_each_pair's_order": {"agree": 0, "disagree": 0, "too_close_to_tell": 6}}, "all methods": {"on_each_member's_sign": {"agree": 0, "disagree": 0, "too_close_to_tell": 4}, "on_each_pair's_order": {"agree": 0, "disagree": 0, "too_close_to_tell": 6}}, "r²SCAN+rVV10 against rev-vdW-DF2": {"on_each_member's_sign": {"agree": 0, "disagree": 0, "too_close_to_tell": 4}, "on_each_pair's_order": {"agree": 0, "disagree": 0, "too_close_to_tell": 6}, "mean_difference": 0.0, "mean_absolute_difference_as_percent_of_the_mean_size": null, "mean_absolute_difference_in_changes_between_members_as_percent_of_their_mean_size": null}, "optB88-vdW against rev-vdW-DF2": {"on_each_member's_sign": {"agree": 0, "disagree": 0, "too_close_to_tell": 4}, "on_each_pair's_order": {"agree": 0, "disagree": 0, "too_close_to_tell": 6}, "mean_difference": 0.0, "mean_absolute_difference_as_percent_of_the_mean_size": null, "mean_absolute_difference_in_changes_between_members_as_percent_of_their_mean_size": null}, "RPBE against rev-vdW-DF2": {"on_each_member's_sign": {"agree": 0, "disagree": 0, "too_close_to_tell": 4}, "on_each_pair's_order": {"agree": 0, "disagree": 0, "too_close_to_tell": 6}, "mean_difference": 0.0, "mean_absolute_difference_as_percent_of_the_mean_size": null, "mean_absolute_difference_in_changes_between_members_as_percent_of_their_mean_size": null}}}]}